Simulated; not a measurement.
{"formula": "Mg2InSi", "space_group": "P2_1/m", "property": "plasma frequency and Fermi velocity", "method": {"name": "r²SCAN", "program": "The DFT code and BoltzTraP2 26.3.1", "known_error": "In our tests on 28 metals, its plasma frequencies missed the measured ones by 13% in the median and were mostly too high, most of all in the magnets Fe and FeSn, at 1.7 and 2.6 times the measured."}, "notes": ["BoltzTraP2 interpolated the bands from 850 irreducible k-points. The sums over the Fermi surface are at 300 K, without spin–orbit coupling. The plasma frequency is Drude's, unscreened. All electrons are taken to have one mean free path λ, which isn't calculated. Correlations that make electrons heavier are left out."], "caution": "The crystal's structure or ground state is in some doubt; see the notes after the results.", "values": {"plasma_frequency_eV": 5.02, "rms_fermi_velocity_1e5_m_per_s": 8.71, "resistivity_times_mean_free_path_1e-16_ohm_m2": 18.1, "lowest_plasma_frequency_eV": 4.46, "highest_plasma_frequency_eV": 5.27, "resistivity_times_mean_free_path_along_best_axis_1e-16_ohm_m2": 16.5, "resistivity_times_mean_free_path_along_worst_axis_1e-16_ohm_m2": 21.4}, "structure": {"cell": {"a": 5.856, "b": 4.085, "c": 7.211, "beta": 102.79}, "sites": [["Mg", "2e", 0.1034, 0.25, 0.3832], ["Mg", "2e", 0.7518, 0.25, 0.9304], ["In", "2e", 0.5726, 0.25, 0.3343], ["Si", "2e", 0.183, 0.25, 0.7973]], "relaxed_in": "r²SCAN", "starting_structure": "a guess, made by putting other elements into a known structure and scaling its cell"}, "ground_state": {"method": "r²SCAN", "program": "dft", "energy_above_hull_meV_per_atom": 133, "magnetic_order": "none"}, "notes_on_the_results": {"notes": ["The plasma frequency is 4.46 eV at 8° from a and 5.27 across that direction, with a root mean square of 5.02. On their own k-mesh, these sums have 0.27 states per eV and atom at the Fermi level.", "The resistivity times λ is 16.5 × 10⁻¹⁶ Ω m² along b, 17.1 at 10° from the normal to the ab plane and 21.4 at 10° from a, with a harmonic mean of 18.1.", "The remaining notes are on the crystal's structure and ground state.", "The crystal's relaxation moved far from the starting structure."]}, "run_times": {"this_property": ["r²SCAN single point with band energies, 5 runs (8 atoms, 280 k-points): from 9 s (bands at 124 k-points) to 15 s (bands at 850 k-points) on 16 vCPUs (AMD EPYC), summing to 57 s.", "BoltzTraP2, band interpolation and Boltzmann transport, 3 runs (8 atoms, 7 bands): from 10 s (124 irreducible k-points) to 14 s (850 irreducible k-points) on 4 vCPUs (AMD EPYC), summing to 37 s.", "Together these used 18 vCPU-minutes."]}}